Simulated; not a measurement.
{"material": "amorphous As₁₆Ge₁₁Si₇Te₆₆", "family": "chalcogenide glasses", "design": {"Ge": 11, "As": 16, "Sb": 0, "Si": 7, "Ga": 0, "chalcogens": {"Te": 100}}, "nominal_atomic_percent": {"As": 16, "Ge": 11, "Si": 7, "Te": 66.0}, "method": "One small cell of this glass, which a learned potential quenched from the melt. r²SCAN-D3 in the DFT code relaxed the atoms without spin, in a cell whose volume the potential had set, and HSE06 was run on the result. A gap lies between a cell's highest filled and lowest empty levels at Γ. The gap without tail states leaves about four orbitals per hundred atoms out of each band. The formation energy is from the elements' crystals, with no correction. The quench is many orders of magnitude faster than any real melt's, and the glass has no hydrogen or pores, so a deposited film may be denser or lighter. This composition may crystallise or unmix when it is really melted. In tests r²SCAN-D3 lowered the potential's resting cells by 20 to 75 meV/atom, so the potential's structures are approximate.", "check_against_measurements": "None of these values has been checked against measurements.", "atoms_in_the_cell": {"As": 14, "Ge": 9, "Si": 5, "Te": 54}, "shows_crystalline_order": false, "formation_energy_ev_per_atom": 0.073, "r2scan_gap_ev": 0.664, "r2scan_gap_without_tail_states_ev": 1.104, "hse06_gap_ev": 0.906, "hse06_gap_without_tail_states_ev": 1.458, "relaxation": {"converged": true, "steps": 23, "energy_change_ev": -3.854, "largest_force_left_ev_per_angstrom": 0.046}, "structure_from_the_learned_potential": {"cubic_cell_side_angstrom": 14.131, "positions_angstrom": {"As": [[12.909, 8.053, 1.781], [5.659, 11.385, 1.406], [4.858, 8.264, 14.083], [5.294, 12.839, 12.344], [2.134, 3.652, 2.44], [2.056, 4.863, 7.669], [5.363, 5.904, 9.147], [7.896, 10.27, 10.439], [12.283, 10.493, 2.244], [2.194, 13.214, 11.438], [9.67, 4.318, 0.923], [0.477, 1.151, 4.626], [5.664, 13.571, 9.982], [6.927, 9.699, 0.071]], "Ge": [[9.51, 0.683, 6.561], [13.669, 6.038, 12.343], [6.216, 13.542, 5.796], [7.917, 12.597, 9.61], [1.371, 3.059, 11.128], [10.574, 13.13, 12.719], [13.591, 10.297, 12.327], [9.242, 7.612, 2.574], [10.778, 7.15, 6.235]], "Si": [[12.015, 2.869, 12.831], [6.23, 10.647, 12.133], [12.93, 10.101, 4.539], [12.956, 13.701, 5.23], [2.737, 3.106, 9.15]], "Te": [[9.521, 3.189, 12.692], [11.955, 0.401, 7.387], [9.52, 1.539, 4.017], [9.802, 0.041, 10.444], [4.237, 5.023, 6.153], [6.714, 6.64, 11.347], [0.386, 8.25, 3.892], [8.442, 6.585, 7.387], [6.969, 7.19, 3.798], [8.362, 12.398, 6.933], [3.71, 0.149, 2.356], [2.716, 6.778, 9.412], [0.312, 11.704, 5.746], [6.462, 10.508, 3.788], [4.409, 11.729, 5.252], [0.937, 14.117, 2.317], [3.662, 5.722, 1.981], [10.987, 6.112, 3.826], [2.532, 0.847, 8.029], [0.44, 8.305, 13.844], [0.897, 12.137, 13.451], [12.592, 0.517, 13.546], [5.713, 1.662, 7.08], [4.199, 7.805, 5.677], [7.057, 0.174, 3.442], [7.538, 4.51, 4.358], [4.069, 9.361, 11.812], [3.539, 9.868, 1.537], [6.259, 9.568, 8.485], [7.181, 3.45, 1.717], [2.118, 8.701, 7.259], [8.239, 2.457, 7.946], [2.4, 1.33, 12.784], [11.254, 13.368, 3.399], [9.076, 6.752, 0.13], [5.077, 4.405, 0.019], [5.017, 3.497, 10.145], [6.817, 0.6, 13.371], [12.331, 7.884, 9.74], [13.002, 4.494, 0.363], [9.171, 6.507, 10.057], [4.344, 11.596, 8.86], [0.445, 13.905, 9.594], [0.634, 4.838, 4.239], [9.673, 10.185, 2.498], [12.772, 2.923, 4.004], [11.043, 9.752, 6.17], [3.843, 2.388, 4.017], [12.819, 6.225, 7.578], [0.154, 9.88, 9.854], [12.929, 3.392, 10.535], [2.145, 5.229, 12.348], [8.768, 13.273, 0.514], [11.015, 10.537, 12.475]]}}, "structure_relaxed_by_dft": {"cubic_cell_side_angstrom": 14.131, "positions_angstrom": {"As": [[12.952, 7.79, 2.308], [5.358, 11.18, 0.91], [4.447, 8.302, 13.433], [5.365, 12.833, 12.113], [2.434, 3.651, 2.108], [1.893, 4.892, 7.772], [5.106, 6.042, 9.051], [8.033, 10.266, 10.202], [12.368, 10.344, 2.586], [2.236, 13.247, 11.342], [9.776, 4.342, 1.01], [0.627, 0.95, 4.649], [5.881, 13.668, 9.861], [6.623, 9.417, 13.836]], "Ge": [[9.472, 0.994, 6.607], [13.543, 6.016, 12.413], [5.992, 13.34, 5.978], [8.134, 12.636, 9.527], [1.369, 2.981, 11.128], [10.715, 12.993, 12.737], [13.758, 10.017, 12.512], [9.367, 7.744, 2.799], [10.601, 7.316, 6.496]], "Si": [[12.049, 2.751, 12.867], [6.263, 10.617, 11.794], [13.118, 10.018, 4.831], [12.948, 13.745, 5.369], [2.725, 3.1, 9.163]], "Te": [[9.584, 3.383, 12.72], [11.986, 1.014, 7.277], [9.154, 1.894, 4.189], [10.299, 13.856, 10.341], [4.081, 5.226, 6.419], [6.779, 6.917, 11.309], [0.639, 8.264, 4.142], [8.055, 6.825, 7.248], [6.965, 7.36, 3.713], [8.465, 12.633, 6.857], [3.479, 13.878, 2.078], [2.491, 6.862, 9.579], [0.131, 11.776, 6.267], [6.257, 11.042, 3.385], [3.645, 11.103, 4.32], [0.661, 13.628, 2.488], [3.672, 5.948, 2.26], [11.123, 6.289, 4.152], [2.662, 0.799, 8.118], [0.378, 8.031, 14.103], [1.173, 11.911, 13.35], [12.655, 0.42, 13.603], [5.774, 1.832, 6.707], [4.137, 8.489, 5.617], [7.363, 13.794, 3.609], [7.478, 4.631, 4.202], [3.963, 9.789, 11.121], [3.42, 9.498, 1.494], [6.507, 9.689, 8.111], [7.24, 3.62, 1.616], [2.164, 8.946, 7.489], [7.993, 2.348, 8.272], [2.418, 1.316, 12.842], [11.572, 13.307, 3.363], [9.722, 6.882, 0.357], [5.437, 5.788, 0.145], [4.953, 3.717, 10.218], [7.002, 0.467, 13.187], [11.353, 7.986, 10.137], [13.194, 4.281, 0.357], [8.909, 5.967, 9.859], [4.569, 11.745, 8.577], [0.43, 13.876, 9.539], [0.981, 4.555, 4.109], [9.777, 10.287, 3.027], [13.092, 2.755, 3.78], [11.492, 9.748, 6.737], [4.233, 2.103, 3.29], [12.028, 6.04, 8.307], [13.838, 9.517, 9.979], [12.947, 3.243, 10.555], [2.06, 5.235, 12.24], [8.696, 12.874, 0.294], [11.22, 10.425, 13.048]]}}, "run_times": ["a learned potential's quench at 0.5 K/ps in LAMMPS, 4 melts to a run, 4 runs (400 atoms): 4,824 to 4,891 s each on 4 vCPUs (AMD EPYC).", "a learned potential's quench of 6 small cells in LAMMPS (79 atoms): 162 s on 4 vCPUs (AMD EPYC).", "r²SCAN-D3 relaxation, 6 runs (77 to 82 atoms): 118 to 438 s each on 16 vCPUs (AMD EPYC).", "r²SCAN-D3 single point, 6 runs (77 to 82 atoms): 9 to 25 s each on 16 vCPUs (AMD EPYC, Intel Xeon).", "HSE06 single point, 6 runs (77 to 82 atoms): 27 to 51 s each on 16 vCPUs (AMD EPYC, Intel Xeon)."]}